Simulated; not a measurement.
{"formula": "Ta2TeSe8", "space_group": "I422", "property": "Bader charges", "method": {"name": "r²SCAN+rVV10, with Bader's analysis of the density", "program": "our DFT code", "known_error": "In our tests on over 100 crystals, our DFT code's and VASP's mean charges of an element differed by 0.01 e in the median, and by about 0.3 e at most, in perchlorates, where our DFT code's match a calculation with all the electrons."}, "notes": ["Sites are numbered by element in the order of the structure's list, and are given only where an element's atoms differ by 0.05 e or more.", "A Bader charge is not an oxidation state: in a salt it's usually smaller, and in an alloy it also counts how the atoms share the space.", "Our own script averages the atoms' charges, and gives any maximum of the density on a bond between two like atoms of a non-metal or metalloid to those atoms.", "Electrons between the atoms, as in an electride, count as an atom's unless the density has a maximum there.", "The values leave out spin–orbit coupling."], "caution": "The crystal's structure or ground state is in some doubt; see the notes after the results.", "values": {"mean_charges_e": {"Ta": 1.73, "Te": -0.04, "Se": -0.43}, "charges_of_unlike_sites_e": {"Se1": -0.46, "Se2": -0.4}, "mean_basin_volumes_Å3": {"Ta": 12.9, "Te": 36.9, "Se": 27.8}}, "structure": {"cell": {"a": 9.497, "c": 12.76}, "sites": [["Ta", "4c", 0, 0.5, 0], ["Ta", "4d", 0, 0.5, 0.25], ["Te", "4e", 0, 0, 0.1067], ["Se", "16k", 0.0475, 0.2834, 0.369], ["Se", "16k", 0.1204, 0.3096, 0.8811]], "relaxed_in": "r²SCAN+rVV10", "starting_structure": "a guess, made by putting other elements into another crystal's structure, and relaxing or resizing it with learned potentials"}, "ground_state": {"method": "r²SCAN+rVV10", "program": "our DFT code", "energy_above_hull_meV_per_atom": 16, "magnetic_order": "none"}, "notes_on_the_results": {"notes": ["The remaining notes are on the crystal's structure and ground state.", "The ground state's bands, in r²SCAN+rVV10, touch or overlap only slightly, and that functional can close a real gap."]}, "run_times": {"this_property": ["Our DFT code, r²SCAN+rVV10 single point with Bader charges (22 atoms, 192 k-points): 45 s on 16 vCPUs (AMD EPYC)."]}}